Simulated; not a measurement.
{"material": "P6₃/mmc YSF(0001) on P-3m1 TiS₂(0001)", "family": "junctions of semiconductors and insulators", "design": {"substrate": "TiS2", "film": "YSF", "fit": 1}, "method": "One abrupt interface between two stoichiometric slabs in vacuum, at 0 K, with the film strained to the substrate. Indices are on the axes of each space group's standard setting. Each crystal was relaxed beforehand in r²SCAN+rVV10 in VASP. The learned potential PET-MAD ranked its faces and endings, and with D3 chose the arrangement, and but for magnetic metals and some other magnets set the film's thinning and inner displacements and each slab's far face, which DFT holds as they are. r²SCAN+rVV10 in our DFT code (PAW, 480 eV, dipole correction) relaxed up to 6 Å on each side of the interface, and the same atoms of each slab alone, for up to three pairs of endings. The values are those of the pair with the highest work of separation less the cost of its two cuts, which is the potential's less what the bare slabs gain in DFT. Band edges are those of the unstrained bulk crystals in HSE06, plus any spin–orbit shift from r²SCAN in VASP, lined up by the atoms' potentials in each slab's middle, and followed to the interface along any field there.", "check_against_measurements": {"summary": "The valence offsets were compared with published measurements on 103 pairs, whatever face was measured, and the conduction offsets on 40, many of them derived from measured gaps. They were 0.91 and 0.93 eV off (root mean square). Half of the valence offsets were within 0.38 eV, but 19 missed by over 1 eV, and the worst by 3.9 eV. Sorted afterwards, those with a face that is said to be made neutral by a partly filled plane, or with a warning of a field, did no better than predicting no change, and those with a gap of over 6 eV were about 1.2 eV off. The work and the dipole are unchecked. About a fifth of the library was added after this comparison: most of its magnets, ordered alloys and semimetals, every crystal of over 24 atoms, and those with Pr, Nd or a noble gas.", "properties": {"valence offset": {"bar": "missed, with a mean error in a change of 0.92 eV, against a bar of 0.35 and 1.76 for predicting no change", "least_change_taken_as_resolved": "0.95 eV"}, "conduction offset": {"bar": "missed, with a mean error in a change of 0.70 eV, against a bar of 0.35 and 1.42 for predicting no change", "least_change_taken_as_resolved": "0.95 eV"}}}, "warnings": ["Nothing tests how far the two crystals would react in time, or whether this interface could be grown. Other faces, endings or oxygen contents can give very different values."], "caution": "Some of these results are doubtful; see the notes after them.", "substrate": {"formula": "TiS2", "space_group": "P-3m1", "lattice_lengths_A": [3.412, 3.412, 5.724], "face": "(0001)", "cells_in_the_ending": 1, "outer_planes_before_relaxing": "S, Ti at 1.4 Å, S at 2.8 Å", "on_the_relaxed_bare_face": "each element's outermost atom lies at a depth of 0.0 Å for S and 1.4 Å for Ti", "hse06_gap_eV": 0.61, "r2scan_rvv10_gap_without_spin_orbit_coupling_eV": 0.12, "spin_orbit_coupling_included": false, "bare_ionisation_energy_eV": 6.28, "bare_electron_affinity_eV": 5.67}, "film": {"formula": "YSF", "space_group": "P6_3/mmc", "lattice_lengths_A": [4.027, 4.027, 16.708], "face": "(0001)", "cells_in_the_ending": 2, "outer_planes_before_relaxing": "YF₂, S₂ at 2.7 Å", "on_the_relaxed_bare_face": "each element's outermost atom lies at a depth of 0.0 Å for F, 1.5 Å for Y and 3.5 Å for S", "note": "The lattice lengths are the unstrained crystal's, and the bare levels the strained film's.", "hse06_gap_eV": 3.53, "r2scan_rvv10_gap_without_spin_orbit_coupling_eV": 2.94, "spin_orbit_coupling_included": true, "bare_ionisation_energy_eV": 7.65, "bare_electron_affinity_eV": 4.11}, "fit": "6 cells of YSF(0001) on 8 of TiS₂(0001), with [10-10] along [11-20], in 80.7 Å² and 204 atoms; the film is strained by −2.1% and −2.1% in the plane and +1.1% along its normal", "values": {"valence_offset_eV": -0.16, "conduction_offset_eV": 2.76, "work_of_separation_J_per_m2": 0.2, "shortest_distance_across_A": 2.82, "interface_dipole_eV": 1.2, "alignment": "straddling (type I), with the lower conduction edge in TiS₂ and the higher valence edge in TiS₂"}, "standard_errors": {}, "definitions": {"valence_offset_eV": "The film's valence edge less the substrate's.", "conduction_offset_eV": "The film's conduction edge less the substrate's.", "work_of_separation_J_per_m2": "The energy to part the interface into two relaxed slabs, with the film still strained.", "shortest_distance_across_A": "The shortest distance between an atom of the substrate and one of the film.", "interface_dipole_eV": "How far joining raises the film's levels against the substrate's, from where a common vacuum level puts them."}, "search": ["the learned potential PET-MAD, with D3's dispersion, relaxed 32 placings, and has a work of separation of 0.22 J/m² for this one", "TiS₂ ends, before relaxing and in one cell of its face, in S, Ti at 1.4 Å, S at 2.8 Å", "YSF(0001) is made neutral by a partly filled outer plane, and ends, before relaxing and in 2 cells of its face, in YF₂, S₂ at 2.7 Å"], "other_endings": [], "bonding": "shortest distance across 2.82 Å (F–S, the film's atom first); contacts within 1.17 times their covalent radii and 0.7 Å of both atoms' shortest: Y–S 2.5 per nm² at 3.13–3.29 Å", "structure": {"cell_A": [[6.824, 0.0, 0.0], [0.0, 11.82, 0.0], [0.0, 0.0, 61.44]], "symbols": "S Ti S S Ti S S Ti S S Ti S S Ti S S Ti S S Ti S S Ti S S Ti S S Ti S S Ti S S Ti S S Ti S S Ti S S Ti S S Ti S S Ti S S Ti S S Ti S S Ti S S Ti S S Ti S S Ti S S Ti S S Ti S S Ti S S Ti S S Ti S S Ti S S Ti S S Ti S S Ti S F Y F S S Y Y S S Y F F Y F F S S Y Y S S Y F F Y F F S S Y Y S S Y F F F Y F S S Y Y S S Y F F Y F F S S Y Y S S Y F F Y F F S S Y Y S S Y F F F Y F S S Y Y S S Y F F Y F F S S Y Y S S Y F F Y F F S S Y Y S S Y F F", "substrate_atoms": 96, "positions_from_the_learned_potential_A": [[1.7, 0.98, 6.63], [6.82, 11.81, 8.04], [6.82, 1.97, 9.45], [1.71, 0.98, 12.36], [0.0, 0.0, 13.77], [-0.0, 1.97, 15.17], [1.71, 0.98, 18.08], [0.0, 0.0, 19.49], [-0.0, 1.97, 20.9], [1.69, 1.01, 23.73], [6.81, 0.04, 25.12], [6.81, 1.95, 26.6], [5.12, 0.98, 6.63], [3.41, 11.81, 8.04], [3.41, 1.97, 9.45], [5.12, 0.98, 12.36], [3.41, -0.0, 13.77], [3.41, 1.97, 15.17], [5.12, 0.98, 18.08], [3.41, -0.0, 19.49], [3.41, 1.97, 20.9], [5.11, 1.03, 23.74], [3.44, 11.8, 25.09], [3.39, 1.92, 26.6], [3.41, 3.93, 6.63], [1.7, 2.94, 8.04], [1.7, 4.92, 9.45], [3.41, 3.94, 12.36], [1.71, 2.96, 13.77], [1.71, 4.93, 15.17], [3.41, 3.94, 18.08], [1.71, 2.96, 19.49], [1.71, 4.93, 20.9], [3.4, 3.96, 23.83], [1.67, 2.92, 25.17], [1.69, 4.89, 26.67], [1.7, 6.89, 6.63], [6.82, 5.9, 8.04], [6.82, 7.88, 9.45], [1.71, 6.9, 12.36], [-0.0, 5.91, 13.77], [-0.0, 7.88, 15.17], [1.71, 6.9, 18.08], [-0.0, 5.91, 19.49], [-0.0, 7.88, 20.9], [1.68, 6.88, 23.86], [6.78, 5.94, 25.3], [0.0, 7.94, 26.66], [6.82, 3.93, 6.63], [5.11, 2.94, 8.04], [5.12, 4.92, 9.45], [-0.0, 3.94, 12.36], [5.12, 2.96, 13.77], [5.12, 4.93, 15.17], [-0.0, 3.94, 18.08], [5.12, 2.96, 19.49], [5.12, 4.93, 20.9], [6.8, 3.99, 23.84], [5.11, 2.97, 25.23], [5.09, 4.92, 26.69], [5.12, 6.89, 6.63], [3.41, 5.9, 8.04], [3.41, 7.88, 9.45], [5.12, 6.9, 12.36], [3.41, 5.91, 13.77], [3.41, 7.88, 15.17], [5.12, 6.9, 18.08], [3.41, 5.91, 19.49], [3.41, 7.88, 20.9], [5.11, 6.9, 23.86], [3.41, 5.92, 25.23], [3.4, 7.93, 26.65], [3.41, 9.84, 6.63], [1.7, 8.85, 8.04], [1.7, 10.83, 9.45], [3.41, 9.85, 12.36], [1.71, 8.87, 13.77], [1.71, 10.84, 15.17], [3.41, 9.85, 18.08], [1.71, 8.87, 19.49], [1.71, 10.84, 20.9], [3.41, 9.82, 23.76], [1.68, 8.9, 25.18], [1.7, 10.89, 26.56], [6.82, 9.84, 6.63], [5.11, 8.85, 8.04], [5.12, 10.83, 9.45], [-0.0, 9.85, 12.36], [5.12, 8.87, 13.77], [5.12, 10.84, 15.17], [-0.0, 9.85, 18.08], [5.12, 8.87, 19.49], [5.12, 10.84, 20.9], [6.81, 9.84, 23.77], [5.14, 8.93, 25.23], [5.12, 10.89, 26.57], [5.43, 4.56, 54.74], [4.25, 6.53, 54.39], [3.07, 8.51, 54.81], [0.22, 4.6, 51.86], [3.68, 6.57, 51.92], [4.85, 4.6, 50.36], [1.34, 6.57, 50.45], [5.94, 6.57, 48.92], [2.53, 8.54, 48.92], [5.94, 6.57, 46.18], [4.8, 4.6, 46.18], [0.25, 4.6, 46.18], [2.53, 8.54, 46.18], [1.39, 6.57, 46.18], [3.66, 6.57, 46.18], [5.94, 6.56, 43.44], [2.52, 8.53, 43.44], [4.8, 4.6, 41.96], [1.39, 6.57, 41.96], [0.25, 4.6, 40.47], [3.66, 6.57, 40.47], [0.25, 4.6, 37.73], [4.8, 4.6, 37.73], [5.94, 6.57, 37.74], [3.66, 6.57, 37.73], [1.39, 6.57, 37.73], [2.53, 8.54, 37.74], [0.26, 4.59, 35.05], [3.64, 6.56, 35.03], [4.84, 4.59, 33.5], [1.33, 6.57, 33.53], [5.94, 6.56, 32.11], [2.53, 8.51, 32.04], [2.44, 8.5, 29.41], [1.25, 6.64, 29.31], [3.68, 6.47, 29.39], [5.43, 8.5, 54.74], [4.25, 10.47, 54.39], [3.07, 0.63, 54.81], [0.22, 8.54, 51.86], [3.68, 10.51, 51.92], [4.85, 8.54, 50.36], [1.34, 10.51, 50.45], [5.94, 10.51, 48.92], [2.53, 0.66, 48.92], [5.94, 10.51, 46.18], [4.8, 8.54, 46.18], [0.25, 8.54, 46.18], [2.53, 0.66, 46.18], [1.39, 10.51, 46.18], [3.66, 10.51, 46.18], [5.94, 10.5, 43.44], [2.52, 0.65, 43.44], [4.8, 8.54, 41.96], [1.39, 10.51, 41.96], [0.25, 8.54, 40.47], [3.66, 10.51, 40.47], [0.25, 8.54, 37.73], [4.8, 8.54, 37.73], [5.94, 10.51, 37.74], [3.66, 10.51, 37.73], [1.39, 10.51, 37.73], [2.53, 0.66, 37.74], [0.27, 8.56, 35.05], [3.62, 10.51, 35.02], [4.84, 8.53, 33.5], [1.34, 10.5, 33.48], [5.92, 10.5, 32.09], [2.53, 0.66, 32.01], [2.47, 0.61, 29.38], [1.25, 10.49, 29.47], [3.66, 10.46, 29.21], [5.43, 0.62, 54.74], [4.25, 2.59, 54.39], [3.07, 4.57, 54.81], [0.22, 0.66, 51.86], [3.68, 2.63, 51.92], [4.85, 0.66, 50.36], [1.34, 2.63, 50.45], [5.94, 2.63, 48.92], [2.53, 4.6, 48.92], [5.94, 2.63, 46.18], [4.8, 0.66, 46.18], [0.25, 0.66, 46.18], [2.53, 4.6, 46.18], [1.39, 2.63, 46.18], [3.66, 2.63, 46.18], [5.94, 2.62, 43.44], [2.52, 4.59, 43.44], [4.8, 0.66, 41.96], [1.39, 2.63, 41.96], [0.25, 0.66, 40.47], [3.66, 2.63, 40.47], [0.25, 0.66, 37.73], [4.8, 0.66, 37.73], [5.94, 2.63, 37.74], [3.66, 2.63, 37.73], [1.39, 2.63, 37.73], [2.53, 4.6, 37.74], [0.27, 0.64, 35.04], [3.63, 2.62, 35.03], [4.84, 0.65, 33.49], [1.34, 2.61, 33.52], [5.94, 2.63, 32.1], [2.5, 4.6, 32.08], [2.5, 4.58, 29.46], [1.31, 2.49, 29.27], [3.71, 2.75, 29.4]], "relaxed_positions_A": [[1.7, 0.98, 6.63], [6.82, 11.81, 8.04], [6.82, 1.97, 9.45], [1.71, 0.98, 12.36], [0.0, 0.0, 13.77], [0.0, 1.97, 15.17], [1.71, 0.98, 18.08], [0.0, 0.0, 19.49], [0.0, 1.97, 20.9], [1.67, 0.99, 23.81], [6.78, 0.04, 25.23], [6.77, 2.02, 26.61], [5.12, 0.98, 6.63], [3.41, 11.81, 8.04], [3.41, 1.97, 9.45], [5.12, 0.98, 12.36], [3.41, 0.0, 13.77], [3.41, 1.97, 15.17], [5.12, 0.98, 18.08], [3.41, 0.0, 19.49], [3.41, 1.97, 20.9], [5.08, 1.02, 23.81], [3.37, 11.87, 25.23], [3.37, 2.01, 26.6], [3.41, 3.93, 6.63], [1.7, 2.94, 8.04], [1.7, 4.92, 9.45], [3.41, 3.94, 12.36], [1.71, 2.96, 13.77], [1.71, 4.93, 15.17], [3.41, 3.94, 18.08], [1.71, 2.96, 19.49], [1.71, 4.93, 20.9], [3.37, 4.0, 23.81], [1.68, 2.98, 25.18], [1.67, 4.92, 26.63], [1.7, 6.89, 6.63], [6.82, 5.9, 8.04], [6.82, 7.88, 9.45], [1.71, 6.9, 12.36], [0.0, 5.91, 13.77], [0.0, 7.88, 15.17], [1.71, 6.9, 18.08], [0.0, 5.91, 19.49], [0.0, 7.88, 20.9], [1.68, 6.94, 23.87], [6.76, 5.94, 25.23], [-0.02, 7.89, 26.68], [6.82, 3.93, 6.63], [5.11, 2.94, 8.04], [5.12, 4.92, 9.45], [0.0, 3.94, 12.36], [5.12, 2.96, 13.77], [5.12, 4.93, 15.17], [0.0, 3.94, 18.08], [5.12, 2.96, 19.49], [5.12, 4.93, 20.9], [6.79, 3.98, 23.81], [5.08, 2.98, 25.21], [5.09, 4.95, 26.65], [5.12, 6.89, 6.63], [3.41, 5.9, 8.04], [3.41, 7.88, 9.45], [5.12, 6.9, 12.36], [3.41, 5.91, 13.77], [3.41, 7.88, 15.17], [5.12, 6.9, 18.08], [3.41, 5.91, 19.49], [3.41, 7.88, 20.9], [5.08, 6.95, 23.86], [3.41, 5.94, 25.27], [3.37, 7.91, 26.69], [3.41, 9.84, 6.63], [1.7, 8.85, 8.04], [1.7, 10.83, 9.45], [3.41, 9.85, 12.36], [1.71, 8.87, 13.77], [1.71, 10.84, 15.17], [3.41, 9.85, 18.08], [1.71, 8.87, 19.49], [1.71, 10.84, 20.9], [3.38, 9.87, 23.87], [1.68, 8.87, 25.28], [1.66, 10.92, 26.68], [6.82, 9.84, 6.63], [5.11, 8.85, 8.04], [5.12, 10.83, 9.45], [0.0, 9.85, 12.36], [5.12, 8.87, 13.77], [5.12, 10.84, 15.17], [0.0, 9.85, 18.08], [5.12, 8.87, 19.49], [5.12, 10.84, 20.9], [6.79, 9.87, 23.87], [5.08, 8.93, 25.3], [5.08, 10.89, 26.67], [5.87, 4.66, 54.72], [4.7, 6.63, 54.36], [3.51, 8.61, 54.79], [0.66, 4.7, 51.84], [4.12, 6.67, 51.9], [5.29, 4.7, 50.34], [1.78, 6.67, 50.42], [6.38, 6.67, 48.9], [2.97, 8.64, 48.9], [6.38, 6.67, 46.16], [5.25, 4.7, 46.16], [0.7, 4.7, 46.16], [2.97, 8.64, 46.16], [1.83, 6.67, 46.16], [4.11, 6.67, 46.16], [6.38, 6.66, 43.42], [2.97, 8.63, 43.42], [5.24, 4.7, 41.94], [1.83, 6.67, 41.94], [0.69, 4.7, 40.45], [4.1, 6.67, 40.45], [0.7, 4.7, 37.71], [5.25, 4.7, 37.71], [6.38, 6.67, 37.71], [4.11, 6.67, 37.71], [1.83, 6.67, 37.71], [2.97, 8.64, 37.71], [0.62, 4.61, 34.99], [4.2, 6.63, 34.95], [5.28, 4.68, 33.33], [1.83, 6.62, 33.67], [6.52, 6.75, 31.97], [2.87, 8.54, 32.1], [1.3, 7.84, 29.9], [0.37, 5.87, 29.24], [2.74, 6.34, 29.47], [5.87, 8.6, 54.72], [4.7, 10.57, 54.36], [3.51, 0.73, 54.79], [0.66, 8.64, 51.84], [4.12, 10.61, 51.9], [5.29, 8.64, 50.34], [1.78, 10.61, 50.42], [6.38, 10.61, 48.9], [2.97, 0.76, 48.9], [6.38, 10.61, 46.16], [5.25, 8.64, 46.16], [0.7, 8.64, 46.16], [2.97, 0.76, 46.16], [1.83, 10.61, 46.16], [4.11, 10.61, 46.16], [6.38, 10.6, 43.42], [2.97, 0.75, 43.42], [5.24, 8.64, 41.94], [1.83, 10.61, 41.94], [0.69, 8.64, 40.45], [4.1, 10.61, 40.45], [0.7, 8.64, 37.71], [5.25, 8.64, 37.71], [6.38, 10.61, 37.71], [4.11, 10.61, 37.71], [1.83, 10.61, 37.71], [2.97, 0.76, 37.71], [0.61, 8.62, 35.02], [4.19, 10.63, 34.94], [5.23, 8.63, 33.4], [1.85, 10.57, 33.64], [6.5, 10.64, 31.96], [2.89, 0.62, 31.94], [1.29, -0.33, 29.89], [0.16, 9.63, 29.24], [2.58, 9.85, 29.48], [5.87, 0.72, 54.72], [4.7, 2.69, 54.36], [3.51, 4.67, 54.79], [0.66, 0.76, 51.84], [4.12, 2.73, 51.9], [5.29, 0.76, 50.34], [1.78, 2.73, 50.42], [6.38, 2.73, 48.9], [2.97, 4.7, 48.9], [6.38, 2.73, 46.16], [5.25, 0.76, 46.16], [0.7, 0.76, 46.16], [2.97, 4.7, 46.16], [1.83, 2.73, 46.16], [4.11, 2.73, 46.16], [6.38, 2.72, 43.42], [2.97, 4.69, 43.42], [5.24, 0.76, 41.94], [1.83, 2.73, 41.94], [0.69, 0.76, 40.45], [4.1, 2.73, 40.45], [0.7, 0.76, 37.71], [5.25, 0.76, 37.71], [6.38, 2.73, 37.71], [4.11, 2.73, 37.71], [1.83, 2.73, 37.71], [2.97, 4.7, 37.71], [0.62, 0.74, 34.99], [4.14, 2.71, 34.91], [5.25, 0.8, 33.34], [1.81, 2.66, 33.52], [6.48, 2.75, 31.87], [2.9, 4.66, 32.07], [1.76, 4.19, 29.67], [1.34, 1.78, 29.31], [3.51, 3.65, 28.89]], "largest_force_eV_per_A": 0.072}, "notes_on_the_results": {"warnings": ["In the slab of YSF, the elements' potentials have shifted from the bulk's by amounts that differ by 0.52 eV, and their mean places its edges.", "YSF's bare levels, and so the dipole, are those of its partly filled plane, and may be far from a real surface's. So may the line-up, where the crystals hardly bond.", "The joined cell has rearranged, moving an atom of Y in YSF by 2.1 Å, and another search could end elsewhere.", "Alone, the slab of YSF has rearranged, moving an atom of F by 2.6 Å. Its bare levels are that slab's, and the work is measured against it."]}, "run_times": ["structure search with the learned potential PET-MAD and D3 (204 atoms): 446 s on 16 vCPUs (AMD EPYC).", "r²SCAN+rVV10 potentials and edges of a bulk crystal in our DFT code, 2 runs (3 to 12 atoms): 7 to 9 s each on 16 vCPUs (AMD EPYC, Intel Xeon).", "HSE06 band edges of a bulk crystal in our DFT code, 2 runs (3 to 12 atoms): 9 to 12 s each on 16 vCPUs (AMD EPYC, Intel Xeon).", "r²SCAN+rVV10 relaxation of a slab in our DFT code, 4 runs (96 to 204 atoms): 20 to 3,634 s each on 16 vCPUs (AMD EPYC, Intel Xeon).", "r²SCAN+rVV10 single point of a slab in our DFT code, 3 runs (96 to 204 atoms): 19 to 332 s each on 16 vCPUs (AMD EPYC, Intel Xeon)."]}